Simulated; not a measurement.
{"material": "F-43m CdS(110) on Fm-3m K₂Pt(110)", "family": "junctions of semiconductors and insulators", "design": {"substrate": "K2Pt", "film": "CdS F-43m", "fit": 1}, "method": "One abrupt interface between two stoichiometric slabs in vacuum, at 0 K, with the film strained to the substrate. Indices are on the axes of each space group's standard setting. Each crystal was relaxed beforehand in r²SCAN+rVV10 in VASP. The learned potential PET-MAD ranked its faces and endings, and with D3 chose the arrangement, and but for magnetic metals and some other magnets set the film's thinning and inner displacements and each slab's far face, which DFT holds as they are. r²SCAN+rVV10 in our DFT code (PAW, 480 eV, dipole correction) relaxed up to 6 Å on each side of the interface, and the same atoms of each slab alone, for up to three pairs of endings. The values are those of the pair with the highest work of separation less the cost of its two cuts, which is the potential's less what the bare slabs gain in DFT. Band edges are those of the unstrained bulk crystals in HSE06, plus any spin–orbit shift from r²SCAN in VASP, lined up by the atoms' potentials in each slab's middle, and followed to the interface along any field there.", "check_against_measurements": {"summary": "The valence offsets were compared with published measurements on 103 pairs, whatever face was measured, and the conduction offsets on 40, many of them derived from measured gaps. They were 0.91 and 0.93 eV off (root mean square). Half of the valence offsets were within 0.38 eV, but 19 missed by over 1 eV, and the worst by 3.9 eV. Sorted afterwards, those with a face that is said to be made neutral by a partly filled plane, or with a warning of a field, did no better than predicting no change, and those with a gap of over 6 eV were about 1.2 eV off. The work and the dipole are unchecked. About a fifth of the library was added after this comparison: most of its magnets, ordered alloys and semimetals, every crystal of over 24 atoms, and those with Pr, Nd or a noble gas.", "properties": {"valence offset": {"bar": "missed, with a mean error in a change of 0.92 eV, against a bar of 0.35 and 1.76 for predicting no change", "least_change_taken_as_resolved": "0.95 eV"}, "conduction offset": {"bar": "missed, with a mean error in a change of 0.70 eV, against a bar of 0.35 and 1.42 for predicting no change", "least_change_taken_as_resolved": "0.95 eV"}}}, "known_limit": "Our DFT code often warns that a k-mesh, which is shifted off Γ, lacks the crystal's symmetry. For 107 bulk crystals with that warning, the HSE06 gaps were within 0.1 eV of VASP's. Its effect on the slabs is untested.", "warnings": ["Nothing tests how far the two crystals would react in time, or whether this interface could be grown. Other faces, endings or oxygen contents can give very different values."], "substrate": {"formula": "K2Pt", "space_group": "Fm-3m", "lattice_lengths_A": [7.495, 7.495, 7.495], "face": "(110)", "cells_in_the_ending": 1, "outer_planes_before_relaxing": "K₂Pt, K₂Pt at 2.6 Å", "on_the_relaxed_bare_face": "each element's outermost atom lies at a depth of 0.0 Å for K and 0.2 Å for Pt", "hse06_gap_eV": 1.82, "r2scan_rvv10_gap_without_spin_orbit_coupling_eV": 1.55, "spin_orbit_coupling_included": true, "bare_ionisation_energy_eV": 3.59, "bare_electron_affinity_eV": 1.77}, "film": {"formula": "CdS", "space_group": "F-43m", "lattice_lengths_A": [5.862, 5.862, 5.862], "face": "(110)", "cells_in_the_ending": 1, "outer_planes_before_relaxing": "CdS, CdS at 2.1 Å", "on_the_relaxed_bare_face": "each element's outermost atom lies at a depth of 0.0 Å for S and 0.6 Å for Cd", "note": "The lattice lengths are the unstrained crystal's, and the bare levels the strained film's.", "hse06_gap_eV": 2.11, "r2scan_rvv10_gap_without_spin_orbit_coupling_eV": 1.5, "spin_orbit_coupling_included": true, "bare_ionisation_energy_eV": 6.69, "bare_electron_affinity_eV": 4.58}, "fit": "3 cells of CdS(110) on 2 of K₂Pt(110), with [1-1-2] along [001], in 79.4 Å² and 120 atoms; the film is strained by +4.4% and +4.4% in the plane and −4.2% along its normal", "values": {"valence_offset_eV": -1.34, "conduction_offset_eV": -1.05, "work_of_separation_J_per_m2": 0.76, "shortest_distance_across_A": 2.62, "interface_dipole_eV": 1.76, "alignment": "staggered (type II), with the lower conduction edge in CdS and the higher valence edge in K₂Pt"}, "standard_errors": {}, "definitions": {"valence_offset_eV": "The film's valence edge less the substrate's.", "conduction_offset_eV": "The film's conduction edge less the substrate's.", "work_of_separation_J_per_m2": "The energy to part the interface into two relaxed slabs, with the film still strained.", "shortest_distance_across_A": "The shortest distance between an atom of the substrate and one of the film.", "interface_dipole_eV": "How far joining raises the film's levels against the substrate's, from where a common vacuum level puts them."}, "search": ["the learned potential PET-MAD, with D3's dispersion, relaxed 32 placings, and has a work of separation of 0.82 J/m² for this one", "K₂Pt ends, before relaxing and in one cell of its face, in K₂Pt, K₂Pt at 2.6 Å", "CdS ends, before relaxing and in one cell of its face, in CdS, CdS at 2.1 Å"], "other_endings": [], "bonding": "shortest distance across 2.62 Å (Cd–Pt, the film's atom first); contacts within 1.17 times their covalent radii and 0.7 Å of both atoms' shortest: Cd–Pt 2.5 per nm² at 2.62–2.64 Å, S–K 7.6 per nm² at 3.08–3.45 Å, Cd–K 3.8 per nm² at 3.43–3.97 Å", "structure": {"cell_A": [[0.0, 7.495, 0.0], [-10.6, 0.0, 0.0], [0.0, 0.0, 57.6]], "symbols": "K K Pt K K Pt K K Pt K K Pt K K Pt K K Pt K K Pt K K Pt K K Pt K K Pt K K Pt K K Pt K K Pt K K Pt K K Pt K K Pt K K Pt K K Pt Cd S Cd S Cd S Cd S Cd S Cd S Cd S Cd S Cd S Cd S Cd S Cd S Cd S Cd S Cd S Cd S Cd S Cd S Cd S Cd S Cd S Cd S Cd S Cd S Cd S Cd S Cd S Cd S Cd S Cd S Cd S Cd S Cd S", "substrate_atoms": 54, "positions_from_the_learned_potential_A": [[-2.65, 1.77, 7.18], [-2.65, 5.72, 7.18], [-5.31, 7.49, 7.33], [-5.3, 5.61, 9.86], [-5.3, 1.88, 9.85], [-2.66, 3.75, 9.75], [-2.65, 1.87, 12.47], [-2.65, 5.62, 12.47], [-5.3, 0.0, 12.47], [-5.3, 5.62, 15.12], [-5.3, 1.87, 15.12], [-2.65, 3.75, 15.12], [-2.65, 1.87, 17.77], [-2.65, 5.62, 17.77], [-5.3, 0.0, 17.77], [-5.3, 5.62, 20.42], [-5.3, 1.87, 20.42], [-2.65, 3.75, 20.42], [-2.65, 1.87, 23.07], [-2.65, 5.62, 23.07], [-5.3, 0.0, 23.07], [-5.39, 5.41, 25.58], [-5.12, 1.8, 25.76], [-2.65, 3.77, 25.64], [-2.78, 1.72, 29.08], [-2.44, 5.62, 28.18], [-5.31, 7.07, 28.07], [-7.95, 1.77, 7.18], [-7.95, 5.72, 7.18], [-0.01, 7.49, 7.33], [-10.6, 5.61, 9.86], [-0.0, 1.88, 9.85], [-7.96, 3.75, 9.75], [-7.95, 1.87, 12.47], [-7.95, 5.62, 12.47], [0.0, 0.0, 12.47], [0.0, 5.62, 15.12], [0.0, 1.87, 15.12], [-7.95, 3.75, 15.12], [-7.95, 1.87, 17.77], [-7.95, 5.62, 17.77], [0.0, 0.0, 17.77], [0.0, 5.62, 20.42], [0.0, 1.87, 20.42], [-7.95, 3.75, 20.42], [-7.95, 1.87, 23.07], [-7.95, 5.62, 23.07], [0.0, 0.0, 23.07], [-10.47, 5.65, 25.75], [-0.16, 1.94, 25.8], [-8.0, 3.66, 25.64], [-7.87, 1.16, 27.59], [-8.09, 4.89, 28.94], [-0.02, 0.12, 28.39], [-9.74, 2.19, 49.84], [-0.29, 4.32, 50.42], [-9.98, 5.62, 48.46], [-7.39, 5.53, 48.36], [-9.99, 1.85, 46.33], [-0.33, 4.27, 46.41], [-10.02, 5.57, 44.41], [-7.42, 5.5, 44.41], [-10.02, 1.83, 42.42], [-0.35, 4.25, 42.42], [-10.02, 5.57, 40.44], [-7.42, 5.5, 40.44], [-10.02, 1.83, 38.45], [-0.35, 4.25, 38.45], [-10.02, 5.57, 36.46], [-7.42, 5.5, 36.46], [-9.96, 1.84, 34.52], [-0.31, 4.27, 34.39], [-9.93, 5.52, 32.33], [-7.33, 5.65, 32.28], [-9.93, 1.65, 30.49], [-0.33, 4.1, 30.35], [-2.68, 4.69, 49.84], [-3.82, 6.82, 50.42], [-2.91, 0.62, 48.46], [-0.32, 0.53, 48.36], [-2.92, 4.35, 46.33], [-3.86, 6.77, 46.41], [-2.95, 0.58, 44.41], [-0.35, 0.5, 44.41], [-2.95, 4.33, 42.42], [-3.89, 6.75, 42.42], [-2.95, 0.58, 40.44], [-0.35, 0.5, 40.44], [-2.95, 4.33, 38.45], [-3.89, 6.75, 38.45], [-2.95, 0.58, 36.46], [-0.35, 0.5, 36.46], [-2.89, 4.34, 34.62], [-3.93, 6.69, 34.56], [-2.77, 0.56, 32.76], [-0.23, 0.45, 32.55], [-2.49, 4.62, 31.46], [-3.58, 6.73, 30.77], [-6.21, 7.19, 49.84], [-7.35, 1.82, 50.42], [-6.44, 3.12, 48.46], [-3.86, 3.03, 48.36], [-6.46, 6.85, 46.33], [-7.4, 1.77, 46.41], [-6.48, 3.08, 44.41], [-3.89, 3.0, 44.41], [-6.48, 6.82, 42.42], [-7.42, 1.75, 42.42], [-6.48, 3.08, 40.44], [-3.89, 3.0, 40.44], [-6.48, 6.82, 38.45], [-7.42, 1.75, 38.45], [-6.48, 3.08, 36.46], [-3.89, 3.0, 36.46], [-6.53, 6.83, 34.47], [-7.38, 1.79, 34.44], [-6.49, 3.2, 32.49], [-3.87, 2.9, 32.59], [-6.09, 7.3, 30.63], [-7.37, 2.01, 30.45]], "relaxed_positions_A": [[-2.65, 1.77, 7.18], [-2.65, 5.72, 7.18], [-5.31, 7.49, 7.33], [-5.3, 5.61, 9.86], [-5.3, 1.88, 9.85], [-2.66, 3.75, 9.75], [-2.65, 1.87, 12.47], [-2.65, 5.62, 12.47], [-5.3, 0.0, 12.47], [-5.3, 5.62, 15.12], [-5.3, 1.87, 15.12], [-2.65, 3.75, 15.12], [-2.65, 1.87, 17.77], [-2.65, 5.62, 17.77], [-5.3, 0.0, 17.77], [-5.3, 5.62, 20.42], [-5.3, 1.87, 20.42], [-2.65, 3.75, 20.42], [-2.65, 1.87, 23.07], [-2.65, 5.62, 23.07], [-5.3, 0.0, 23.07], [-5.4, 5.39, 25.53], [-5.13, 1.8, 25.72], [-2.65, 3.75, 25.7], [-2.8, 1.71, 28.99], [-2.45, 5.61, 28.16], [-5.35, 7.01, 28.06], [-7.95, 1.77, 7.18], [-7.95, 5.72, 7.18], [-0.01, 7.49, 7.33], [-10.6, 5.61, 9.86], [-0.0, 1.88, 9.85], [-7.96, 3.75, 9.75], [-7.95, 1.87, 12.47], [-7.95, 5.62, 12.47], [0.0, 0.0, 12.47], [0.0, 5.62, 15.12], [0.0, 1.87, 15.12], [-7.95, 3.75, 15.12], [-7.95, 1.87, 17.77], [-7.95, 5.62, 17.77], [0.0, 0.0, 17.77], [0.0, 5.62, 20.42], [0.0, 1.87, 20.42], [-7.95, 3.75, 20.42], [-7.95, 1.87, 23.07], [-7.95, 5.62, 23.07], [0.0, 0.0, 23.07], [-10.48, 5.64, 25.72], [-0.16, 1.94, 25.77], [-8.0, 3.67, 25.69], [-7.88, 1.17, 27.57], [-8.1, 4.87, 28.86], [-0.01, 0.08, 28.41], [-9.72, 2.23, 49.88], [-0.26, 4.36, 50.46], [-9.95, 5.65, 48.5], [-7.37, 5.56, 48.39], [-9.97, 1.89, 46.37], [-0.31, 4.31, 46.45], [-9.99, 5.61, 44.44], [-7.4, 5.53, 44.44], [-9.99, 1.86, 42.46], [-0.33, 4.28, 42.45], [-9.99, 5.61, 40.47], [-7.4, 5.53, 40.47], [-9.99, 1.86, 38.48], [-0.33, 4.28, 38.48], [-9.99, 5.61, 36.5], [-7.4, 5.53, 36.5], [-9.94, 1.87, 34.51], [-0.29, 4.3, 34.45], [-9.91, 5.54, 32.34], [-7.32, 5.67, 32.31], [-9.97, 1.62, 30.45], [-0.32, 4.1, 30.41], [-2.65, 4.72, 49.88], [-3.8, 6.85, 50.46], [-2.89, 0.65, 48.5], [-0.3, 0.56, 48.39], [-2.9, 4.38, 46.37], [-3.84, 6.8, 46.45], [-2.92, 0.61, 44.44], [-0.33, 0.53, 44.44], [-2.92, 4.36, 42.46], [-3.86, 6.78, 42.45], [-2.92, 0.61, 40.47], [-0.33, 0.53, 40.47], [-2.92, 4.36, 38.48], [-3.86, 6.78, 38.48], [-2.92, 0.61, 36.5], [-0.33, 0.53, 36.5], [-2.88, 4.36, 34.6], [-3.9, 6.72, 34.6], [-2.77, 0.58, 32.74], [-0.23, 0.45, 32.59], [-2.5, 4.65, 31.46], [-3.6, 6.75, 30.79], [-6.19, 7.22, 49.88], [-7.33, 1.86, 50.46], [-6.42, 3.15, 48.5], [-3.83, 3.06, 48.39], [-6.43, 6.88, 46.37], [-7.37, 1.81, 46.45], [-6.46, 3.11, 44.44], [-3.86, 3.03, 44.44], [-6.46, 6.86, 42.46], [-7.4, 1.78, 42.45], [-6.46, 3.11, 40.47], [-3.86, 3.03, 40.47], [-6.46, 6.86, 38.48], [-7.4, 1.78, 38.48], [-6.46, 3.11, 36.5], [-3.86, 3.03, 36.5], [-6.51, 6.86, 34.46], [-7.36, 1.82, 34.49], [-6.49, 3.22, 32.5], [-3.86, 2.93, 32.62], [-6.14, 7.29, 30.54], [-7.4, 2.02, 30.5]], "largest_force_eV_per_A": 0.063}, "run_times": ["structure search with the learned potential PET-MAD and D3 (120 atoms): 236 s on 16 vCPUs (AMD EPYC).", "r²SCAN+rVV10 potentials and edges of a bulk crystal in our DFT code, 2 runs (2 to 3 atoms): 7 to 13 s each on 16 vCPUs (AMD EPYC, Intel Xeon).", "HSE06 band edges of a bulk crystal in our DFT code, 2 runs (2 to 3 atoms): 7 s each on 16 vCPUs (AMD EPYC, Intel Xeon).", "r²SCAN+rVV10 relaxation of a slab in our DFT code, 3 runs (54 to 120 atoms): 22 to 457 s each on 16 vCPUs (AMD EPYC, Intel Xeon).", "r²SCAN+rVV10 single point of a slab in our DFT code, 3 runs (54 to 120 atoms): 31 to 310 s each on 16 vCPUs (AMD EPYC, Intel Xeon)."]}